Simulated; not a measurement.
{"formula": "Fr2SnAs2S6", "space_group": "P-3m1", "property": "orbital make-up of the electronic states", "method": {"name": "r²SCAN+rVV10, with Löwdin's projections of the states", "program": "our DFT code", "known_error": "In our tests on 61 crystals, our DFT code and VASP agreed within 0.05 eV on a centre and 1 point on a share nine times in ten, but another choice of orbitals often changes a share by 10 to 60% of itself, and typically moves a centre by 0.1 eV, or by 0.3 for an early metal's d and 0.7 for a metal's p."}, "notes": ["Our DFT code projects the states on free atoms' orbitals, made orthogonal by Löwdin's method, and our own script averages over energy, so counts and shares are approximate.", "A shell's centre is the mean energy of the middle 80% of its filled states, over all its element's atoms, and its marks are the means around their 10% and 90% points. Its count includes its share of the bonds, so a formally empty shell has one too.", "Energies are from the valence-band top, and states are counted down to −17 eV. A shell may have gaps between its marks, so its centre is a mean and needn't be a level. Weight in a distant band can pull a mark far out, and the centre too.", "The shares of the highest filled and the lowest empty state are means over any states that are degenerate with them. Those within 0.3 eV can differ, since a flatter band nearby can outweigh that state.", "The rest of the states lies in shells that aren't named, such as most elements' outer s, or in no orbital, as between the atoms. Most metals' empty p shells aren't projected on, so their neighbours' counts and shares take in part of that weight.", "These states are calculated without spin–orbit coupling, which would split Sn 5p.", "The remaining notes are on the crystal's structure and ground state.", "Nearly all the compounds of Fr from which the hull is built are copies of like elements' compounds, so a missing competing phase is likelier than usual."], "caution": "The crystal's structure or ground state is in some doubt; see the notes after the results.", "structure": {"cell": {"a": 6.795, "c": 7.975}, "sites": [["Fr", "2d", "1/3", "2/3", 0.3933], ["Sn", "1a", 0, 0, 0], ["As", "2d", "1/3", "2/3", 0.932], ["S", "6i", 0.1677, 0.8323, 0.7912]], "relaxed_in": "r²SCAN+rVV10", "starting_structure": "a guess, made by putting other elements into another crystal's structure, with its cell estimated from like compounds, by learned potentials and a fit to DFT's volumes"}, "values": {"filled_shells": {"Sn 5s": {"electrons_per_atom": 1.2, "centre_eV": -8.11, "lower_mark_eV": -13.5, "upper_mark_eV": -4.7}, "Sn 5p": {"electrons_per_atom": 2.0, "centre_eV": null, "lower_mark_eV": null, "upper_mark_eV": -2.3}, "As 4s": {"electrons_per_atom": 1.7, "centre_eV": -10.7, "lower_mark_eV": -14.8, "upper_mark_eV": -3.1}, "As 4p": {"electrons_per_atom": 2.8, "centre_eV": null, "lower_mark_eV": null, "upper_mark_eV": -1.3}, "S 3p": {"electrons_per_atom": 4.7, "centre_eV": -2.34, "lower_mark_eV": -5.8, "upper_mark_eV": -0.7}}, "shares_within_0.3_eV_of_the_valence_band_top_percent": {"S 3p": 99, "the rest": 1}, "shares_within_0.3_eV_of_the_conduction_band_bottom_percent": {"S 3p": 45, "Sn 5s": 23, "As 4s": 8, "As 4p": 6, "the rest": 18}, "shares_of_the_highest_filled_state_percent": {"S 3p": 100}, "shares_of_the_lowest_empty_state_percent": {"S 3p": 38, "Sn 5s": 25, "As 4p": 8, "As 4s": 6, "the rest": 24}}, "ground_state": {"method": "r²SCAN+rVV10", "program": "our DFT code", "energy_above_hull_meV_per_atom": 0, "magnetic_order": "none"}, "notes_on_the_results": {"notes": ["Part of Sn 5p lies far down, among the s bands, which pull its lower mark down to −13.2 eV, and can pull its centre too, which comes out at −6.17 eV, so neither is given as a value.", "Part of As 4p lies far down, among the s bands, which pull its lower mark down to −12.3 eV, and can pull its centre too, which comes out at −4.58 eV, so neither is given as a value.", "The remaining notes are on the crystal's structure and ground state.", "At its size, the gap in r²SCAN+rVV10 is typically 20 to 40% too narrow, by our tests, and can be under half the real one."]}, "run_times": {"this_property": ["Our DFT code, r²SCAN+rVV10 single point with density of states (11 atoms, 100 k-points, 700-point k-mesh for the density of states): 14 s on 16 vCPUs (AMD EPYC)."]}}